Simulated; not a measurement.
{"series": "Adsorption of OHx on GaAs(110), with one OH on each top Ga and one H on each top As", "what_changes": "the number of H", "about": "These values are gathered from the members' own records, and the series may have further members that aren't given here. A pair of members is compared in the methods that have both. The methods disagree on it if two put it in opposite orders, each by more than any stated margin, and it's otherwise too close to tell if one is within that margin. Signs are counted likewise. A percentage is null where the mean size is within the margin. Agreement between methods doesn't show that they're right.", "quantities": [{"quantity": "adsorption energy, in eV", "methods_and_checks": ["Plane-wave PAW DFT, with one adsorbate in a periodic slab's cell. A learned potential proposed the poses, r²SCAN+rVV10 relaxed the best, and the other functionals took its lowest structure, which they relaxed again on metals and left as it was elsewhere, so another form may be lower in them. Each value is for the lowest structure found in which the adsorbate stays whole, counted from the clean slab and the free adsorbate, and is negative for binding. A member that reacted in every start, or in effect in its lowest structure, is missing. Reactions weren't searched for and no barrier was calculated, so a member with no remark on a lower product may be only metastable too. Members can also differ in their cell, as each one's coverage shows, and unlike surfaces in their slab's thickness and in how fully they're ended."], "members": [{"member": "O", "note": "0.7 per nm²; O bonded to the surface's As at 1.75 Å, with 1 As–Ga bond of the slab opened; counted from a metastable form of the clean slab; the search also met a lower product of a reaction, at -5.19 eV in r²SCAN+rVV10; its class is unchecked against measurements", "r²SCAN+rVV10": -4.43, "rev-vdW-DF2": -4.58, "RPBE-D3": -4.16, "HSE06-D3": -4.17, "ωB97M-V": -4.31}, {"member": "OH", "note": "0.7 per nm²; O bonded to the surface's Ga at 1.85 Å, hydrogen-bonded, with 1 As–Ga bond of the slab opened; counted from a metastable form of the clean slab; the search also met a lower product of a reaction, at -2.74 eV in r²SCAN+rVV10; its class is unchecked against measurements", "r²SCAN+rVV10": -1.81, "rev-vdW-DF2": -1.95, "RPBE-D3": -1.6, "HSE06-D3": -1.58, "ωB97M-V": -1.66}, {"member": "H2O", "note": "0.7 per nm²; hydrogen-bonded; counted from a metastable form of the clean slab; the search also met a lower product of a reaction, at -1.12 eV in r²SCAN+rVV10; its class is unchecked against measurements", "r²SCAN+rVV10": -0.7, "rev-vdW-DF2": -0.66, "RPBE-D3": -0.59, "HSE06-D3": -0.68, "ωB97M-V": -0.64}], "agreement": {"margin": 0.05, "all methods": {"on_each_member's_sign": {"agree": 3, "disagree": 0}, "on_each_pair's_order": {"agree": 3, "disagree": 0}}, "rev-vdW-DF2 against r²SCAN+rVV10": {"on_each_member's_sign": {"agree": 3, "disagree": 0}, "on_each_pair's_order": {"agree": 3, "disagree": 0}, "mean_difference": -0.0833, "mean_absolute_difference_as_percent_of_the_mean_size": 4.8, "mean_absolute_difference_in_changes_between_members_as_percent_of_their_mean_size": 5.1}, "RPBE-D3 against r²SCAN+rVV10": {"on_each_member's_sign": {"agree": 3, "disagree": 0}, "on_each_pair's_order": {"agree": 3, "disagree": 0}, "mean_difference": 0.197, "mean_absolute_difference_as_percent_of_the_mean_size": 8.5, "mean_absolute_difference_in_changes_between_members_as_percent_of_their_mean_size": 4.3}, "HSE06-D3 against r²SCAN+rVV10": {"on_each_member's_sign": {"agree": 3, "disagree": 0}, "on_each_pair's_order": {"agree": 3, "disagree": 0}, "mean_difference": 0.17, "mean_absolute_difference_as_percent_of_the_mean_size": 7.3, "mean_absolute_difference_in_changes_between_members_as_percent_of_their_mean_size": 6.4}, "ωB97M-V against r²SCAN+rVV10": {"on_each_member's_sign": {"agree": 3, "disagree": 0}, "on_each_pair's_order": {"agree": 3, "disagree": 0}, "mean_difference": 0.11, "mean_absolute_difference_as_percent_of_the_mean_size": 4.8, "mean_absolute_difference_in_changes_between_members_as_percent_of_their_mean_size": 2.4}}}]}